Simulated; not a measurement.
{"formula": "Sr5MnN5", "space_group": "C2/m", "property": "magnetic ground state among collinear orders", "method": {"name": "r²SCAN", "program": "dft", "known_error": "On insulators without a U in our tests, it told rightly whether a magnet has a net moment or is an antiferromagnet in 124 of 135, missed measured ordered moments by 0.4 μB on average, and gave an order to 9 of 22 that really have none. Its competing phases and elements may have used one too. Put on one zero, their energies agreed within 0.13 meV per atom in nine of ten, but about one magnetic run in fifty ended in another state."}, "notes": ["The moments are spins alone, and a site's is that within a sphere whose radius is about 0.4 of its atom's shortest bond.", "A label such as N2 counts that element's sites, in the structure's order."], "caution": "Some of these results are doubtful; see the notes after them.", "values": {"magnetic_order": "antiferromagnetic", "kind_of_order_is_decided_in_this_method": true, "net_moment_μB_per_formula_unit": 0.0, "site_moments_μB": {"Mn": [0.8, -0.8], "N2": [0.04, -0.04]}, "list_of_orders": [{"order": "the ground state's order (spins opposed in none of the Mn–Mn pairs at 4.99 Å, none at 5.43 Å and all at 8.55 Å)", "energy_meV_per_magnetic_atom": -6.5}, {"order": "spins opposed in half of the Mn–Mn pairs at 4.99 Å, none at 5.43 Å and half at 8.55 Å", "energy_meV_per_magnetic_atom": -0.2}, {"order": "parallel spins", "energy_meV_per_magnetic_atom": 0}, {"order": "spins opposed in all of the Mn–Mn pairs at 4.99 Å, none at 5.43 Å and none at 8.55 Å", "energy_meV_per_magnetic_atom": 5.6}]}, "structure": {"cell": {"a": 9.985, "b": 11.165, "c": 8.908, "beta": 110.56}, "sites": [["Sr", "4i", 0.0741, 0, 0.1986], ["Sr", "4i", 0.3354, 0, 0.0101], ["Sr", "4i", 0.3892, 0, 0.6135], ["Sr", "8j", 0.1733, 0.2685, 0.7584], ["Mn", "4g", 0, 0.2432, 0], ["N", "4i", 0.3432, 0, 0.3152], ["N", "8j", 0.0659, 0.3322, 0.169], ["N", "8j", 0.1326, 0.1487, 0.9868]], "relaxed_in": "r²SCAN", "starting_structure": "a guess, made by putting other elements into another crystal's structure, and relaxing or resizing it with learned potentials"}, "ground_state": {"method": "r²SCAN", "program": "dft", "energy_above_hull_meV_per_atom": 0}, "notes_on_the_results": {"notes": ["By their coarse meshes of k-points, the list's energies can be several meV off.", "Spins are parallel out to 7.49 Å, and opposed in all of the Mn–Mn pairs at 8.55 Å and in all at 8.91 Å. The spins form alternating (001) layers, 8.3 Å apart.", "This is the lowest state found from 17 collinear starts. The list's distances and energies, per Mn, are from rougher runs with fewer k-points, on the structure relaxed from parallel spins. With the full k-points, and relaxed only where that promised a gain, this state lies 5.8 meV per Mn below parallel spins. Relaxing this order promised next to no gain, so its structure is the one to which the parallel start relaxed. The list leaves out further states, from +9.1 up.", "Calculated moments can open a gap as narrow as this crystal's in one that is really a metal, as r²SCAN's do in TaSe₂, though a real gap may also be wider."]}}